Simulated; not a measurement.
{"formula": "Ti6FeS2", "space_group": "P-62m", "property": "magnetocrystalline anisotropy and orbital moments", "method": {"name": "r²SCAN with spin–orbit coupling, in the projected form, by second variation, summed by tetrahedra", "program": "dft", "known_error": "On 20 ferromagnetic metals in our tests, given their measured structures and orders, it had the measured easy direction for 16 and the anisotropy constant within a factor of two for 10, but another order can reverse its sign. r²SCAN has no unique form for spins that can tilt. On 60 random magnets with small cells, in the DFT code but with smearing, older PAW data and coarser k-meshes, the spin–orbit part in its multicollinear form, which we trust less, differed from the projected form's by a median of 21%, and had the other sign for 6. In the projected form, second variation came within 10% of self-consistent runs for 56 of the 58 of those that had both."}, "notes": ["The anisotropy is for 0 K, and includes the dipolar energy. We haven't tested the orbital moments against measurements.", "An element's sites are numbered as they come in the structure.", "The remaining notes are on the crystal's structure and ground state.", "r²SCAN can give a metal moments that are too large, or that the real one lacks, and can choose the wrong order."], "values": {"anisotropy_constant_MJ_per_m3": 0.056, "anisotropy_energy_meV_per_magnetic_atom": 0.045, "easy_axis": "c", "direction_is_clear_of_the_k_point_error": true, "orbital_moments_μB": {"spins along c": {"Ti2": -0.006, "Fe": 0.023}, "spins along a": {"Ti2": -0.005, "Fe": 0.02}}}, "structure": {"cell": {"a": 6.768, "c": 3.273}, "sites": [["Ti", "3f", 0.4178, 0, 0], ["Ti", "3g", 0.7446, 0, 0.5], ["Fe", "1a", 0, 0, 0], ["S", "2d", "1/3", "2/3", 0.5]], "relaxed_in": "r²SCAN", "starting_structure": "a guess, made by putting other elements into a known structure and scaling its cell"}, "ground_state": {"method": "r²SCAN", "program": "dft", "energy_above_hull_meV_per_atom": 83, "magnetic_order": "ferromagnetic"}, "notes_on_the_results": {"notes": ["Spin–orbit coupling is added to the collinear state by second variation. In r²SCAN the spin moments within atomic spheres are Ti1 0.06, Ti2 −0.21, Fe 1.04 μB.", "The easy axis is c. Spins at right angles to it, along a, cost 0.045 meV per magnetic atom more, so K = 0.056 MJ/m³, to within about 0.009 from the k-points and how they are summed.", "In meV per magnetic atom, the energy along a less that along c is made of +0.052 from spin–orbit coupling in second variation with smearing, −0.005 from removing the smearing and −0.002 from the dipolar fields between the atoms (without a sample's shape). Half the change in each element's spin–orbit energy is Ti +0.004, Fe +0.047, S +0.000. That splits what two elements cause together equally between them, and would add up to the first part if second order were exact.", "Orbital moments are means over a site's atoms, projected on orthogonalised (Löwdin) atomic orbitals, in second variation, and positive where parallel to the atom's spin.", "The dipolar part is summed over the spin density of the run without spin–orbit coupling. It leaves out each atom's field on itself, taking an atom to be all the points that lie nearest to it. With touching spheres as the atoms, it would be −0.003 meV per magnetic atom, in place of −0.002.", "In its projected form, r²SCAN sees the spin density only along the direction that is being tested, so a tilt of the spins away from that direction has no exchange field.", "The finest k-mesh has 3,168 points. The directions' energies are summed on it by tetrahedra, which have no smearing but converge more slowly with the k-mesh. The density, the spin and orbital moments and the elements' shares have a Gaussian smearing of 0.1 eV. The PAW data and the cutoff, of 561 eV, are the defaults of the DFT code."]}, "run_times": {"this_property": ["r²SCAN single point (9 atoms, 396 k-points, spin-polarised): 61 s on 4 vCPUs (Intel Xeon).", "NumPy and SciPy, dipolar sum over the spin density: 9 s on 4 vCPUs (Intel Xeon).", "r²SCAN single point with force-theorem magnetic anisotropy, continued from the converged state (9 atoms, 396 k-points, 3,168-point k-mesh for the non-self-consistent bands, spin-polarised): 7.2 min on 4 vCPUs (Intel Xeon).", "Together these used 34 vCPU-minutes."]}}